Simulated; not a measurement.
{"formula": "Y5Sn3C", "space_group": "P6_3/mcm", "property": "orbital make-up of the electronic states", "method": {"name": "r²SCAN, with Löwdin's projections of the states", "program": "our DFT code", "known_error": "In our tests on 61 crystals, our DFT code and VASP agreed within 0.05 eV on a centre and 1 point on a share nine times in ten, but another choice of orbitals often changes a share by 10 to 60% of itself, and typically moves a centre by 0.1 eV, or by 0.3 for an early metal's d and 0.7 for a metal's p."}, "notes": ["Our DFT code projects the states on free atoms' orbitals, made orthogonal by Löwdin's method, and our own script averages over energy, so counts and shares are approximate.", "A shell's centre is the mean energy of the middle 80% of its filled states, over all its element's atoms, and its marks are the means around their 10% and 90% points. Its count includes its share of the bonds, so a formally empty shell has one too.", "Energies are from the Fermi level, and states are counted down to −17 eV. A shell may have gaps between its marks, so its centre is a mean and needn't be a level. Weight in a distant band can pull a mark far out, and the centre too.", "Densities of states are of both spins, and are converged to about 5%, except beside narrow peaks and in dips. Those at the Fermi level are averaged over about 0.1 eV, so beside a steep edge they take in its tail.", "The rest of the states lies in shells that aren't named, such as most elements' outer s, or in no orbital, as between the atoms. Most metals' empty p shells aren't projected on, so their neighbours' counts and shares take in part of that weight.", "The d shell of Y is wide enough to take in part of the neighbours' states, so its weight in the filled states and at the Fermi level can be too high.", "These states are calculated without spin–orbit coupling, which would split Sn 5p."], "caution": "The crystal's structure or ground state is in some doubt; see the notes after the results.", "structure": {"cell": {"a": 8.955, "c": 6.57}, "sites": [["Y", "4d", "1/3", "2/3", 0], ["Y", "6g", 0.2123, 0, 0.25], ["Sn", "6g", 0.5905, 0, 0.25], ["C", "2b", 0, 0, 0]], "relaxed_in": "r²SCAN", "starting_structure": "a guess, made by putting other elements into another crystal's structure, and relaxing or resizing it with learned potentials"}, "values": {"filled_shells": {"Y 4d": {"electrons_per_atom": 2.0, "centre_eV": null, "lower_mark_eV": null, "upper_mark_eV": -0.3}, "Sn 5s": {"electrons_per_atom": 1.4, "centre_eV": -7.25, "lower_mark_eV": -8.1, "upper_mark_eV": -5.3}, "Sn 5p": {"electrons_per_atom": 3.2, "centre_eV": -1.89, "lower_mark_eV": -3.4, "upper_mark_eV": -0.6}, "C 2p": {"electrons_per_atom": 3.3, "centre_eV": -1.79, "lower_mark_eV": -3.0, "upper_mark_eV": -0.7}}, "states_at_the_fermi_level_per_eV_per_atom": 0.66, "mean_states_per_eV_per_atom_in_ranges_from_the_fermi_level": {"−1.5 to 0 eV": 0.67, "−0.3 to 0 eV": 0.66, "0 to 0.3 eV": 0.5, "0 to 1.5 eV": 0.51}, "shares_at_the_fermi_level_percent": {"Y 4d": 58, "Sn 5p": 29, "C 2p": 9, "the rest": 4}, "states_at_the_fermi_level_per_eV_per_atom_of_its_element": {"Y 4d": 0.69, "Sn 5s": 0.009, "Sn 5p": 0.58, "C 2p": 0.5}}, "ground_state": {"method": "r²SCAN", "program": "our DFT code", "energy_above_hull_meV_per_atom": 17, "magnetic_order": "ferromagnetic", "kind_of_order_is_decided_in_this_method": false}, "notes_on_the_results": {"notes": ["Part of Y 4d lies far down, among the s bands, which pull its lower mark down to −6.6 eV, and can pull its centre too, which comes out at −2.05 eV, so neither is given as a value.", "Within 1.5 eV of the Fermi level the density of states, per eV and atom and averaged over about 0.1 eV, is highest (1.32) at −1.45 eV. It stays above half of that from −2.23 to −1.12 eV, which reaches beyond those 1.5 eV. Within 1.5 eV of the Fermi level it is lowest (0.34) at +0.50 eV.", "The remaining notes are on the crystal's structure and ground state.", "The magnetic order is undecided, since a rougher run with opposed spins, which are slight within the atomic spheres, ended near or below parallel spins and wasn't followed up. DFT often gives a metal weak moments that the real one lacks, so this one's may not be real."]}, "run_times": {"this_property": ["Our DFT code, r²SCAN single point with density of states (18 atoms, 150 k-points, 810-point k-mesh for the density of states, spin-polarised): 79 s on 16 vCPUs (AMD EPYC)."]}}